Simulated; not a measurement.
{"formula": "Sc4In3Sn", "space_group": "Pmm2", "property": "Bader charges", "method": {"name": "r²SCAN, with Bader's analysis of the density", "program": "our DFT code", "known_error": "In our tests on over 100 crystals, our DFT code's and VASP's mean charges of an element differed by 0.01 e in the median, and by about 0.3 e at most, in perchlorates, where our DFT code's match a calculation with all the electrons."}, "notes": ["Sites are numbered by element in the order of the structure's list, and are given only where an element's atoms differ by 0.05 e or more.", "A Bader charge is not an oxidation state: in a salt it's usually smaller, and in an alloy it also counts how the atoms share the space.", "Our own script averages the atoms' charges, and gives any maximum of the density on a bond between two like atoms of a non-metal or metalloid to those atoms.", "Electrons between the atoms, as in an electride, count as an atom's unless the density has a maximum there.", "The values leave out spin–orbit coupling."], "values": {"mean_charges_e": {"Sc": 1.46, "In": -1.41, "Sn": -1.59}, "charges_of_unlike_sites_e": {"In1": -1.46, "In2": -1.32, "In3": -1.46}, "mean_basin_volumes_Å3": {"Sc": 13.7, "In": 34.1, "Sn": 36.0}}, "structure": {"cell": {"a": 4.133, "b": 4.325, "c": 10.801}, "sites": [["Sc", "1a", 0, 0, 0], ["Sc", "1b", 0, 0.5, 0.5019], ["Sc", "1c", 0.5, 0, 0.2632], ["Sc", "1d", 0.5, 0.5, 0.7637], ["In", "1a", 0, 0, 0.7249], ["In", "1b", 0, 0.5, 0.2276], ["In", "1c", 0.5, 0, 0.5401], ["Sn", "1d", 0.5, 0.5, 0.0387]], "relaxed_in": "r²SCAN", "starting_structure": "a guess, made by putting other elements into a known structure and scaling its cell"}, "ground_state": {"method": "r²SCAN", "program": "our DFT code", "energy_above_hull_meV_per_atom": 96, "magnetic_order": "none"}, "run_times": {"this_property": ["Our DFT code, r²SCAN single point with Bader charges (8 atoms, 432 k-points): 40 s on 4 vCPUs (AMD EPYC)."]}}